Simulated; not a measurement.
{"material": "Fm-3m SrS(100) on I-42d SiO₂(001)", "family": "junctions of semiconductors and insulators", "design": {"substrate": "SiO2 I-42d", "film": "SrS", "fit": 1}, "method": "One abrupt interface between two stoichiometric slabs in vacuum, at 0 K, with the film strained to the substrate. Indices are on the axes of each space group's standard setting. Each crystal was relaxed beforehand in r²SCAN+rVV10 in VASP. The learned potential PET-MAD ranked its faces and endings, and with D3 chose the arrangement, and but for magnetic metals and some other magnets set the film's thinning and inner displacements and each slab's far face, which DFT holds as they are. r²SCAN+rVV10 in our DFT code (PAW, 480 eV, dipole correction) relaxed up to 6 Å on each side of the interface, and the same atoms of each slab alone, for up to three pairs of endings. The values are those of the pair with the highest work of separation less the cost of its two cuts, which is the potential's less what the bare slabs gain in DFT. That pair's bare substrate is then looked up in a table, made once beforehand, of the slabs that this library's calculations relaxed for the same cut of that face. The lowest in the same cell and on the same k-mesh is taken, unless one on another mesh, or in a smaller cell that tiles this one, is clearly lower. Any with more paired anions is passed over. The table's slab is run as it stands, in this cell and on this k-mesh, and here it's 0.95 J/m² lower than the search's own. So the work of separation, the substrate's bare levels and the dipole are that slab's. The bare film is the search's own, and may not be its lowest. The field that carries the joined cell's band edges to the interface is still fitted with the search's own slab. Band edges are those of the unstrained bulk crystals in HSE06, plus any spin–orbit shift, lined up by the atoms' potentials in each slab's middle, and followed to the interface along any field there. The spin–orbit shifts of SrS are from r²SCAN in VASP.", "check_against_measurements": {"summary": "The valence offsets were compared with published measurements on 103 pairs, whatever face was measured, and the conduction offsets on 40, many of them derived from measured gaps. They were 0.91 and 0.93 eV off (root mean square). Half of the valence offsets were within 0.38 eV, but 19 missed by over 1 eV, and the worst by 3.9 eV. Sorted afterwards, those with a face that is said to be made neutral by a partly filled plane, or with a warning of a field, did no better than predicting no change, and those with a gap of over 6 eV were about 1.2 eV off. The work and the dipole are unchecked. About a fifth of the library was added after this comparison: most of its magnets, ordered alloys and semimetals, every crystal of over 24 atoms, and those with Pr, Nd or a noble gas.", "properties": {"valence offset": {"bar": "missed, with a mean error in a change of 0.92 eV, against a bar of 0.35 and 1.76 for predicting no change", "least_change_taken_as_resolved": "0.95 eV"}, "conduction offset": {"bar": "missed, with a mean error in a change of 0.70 eV, against a bar of 0.35 and 1.42 for predicting no change", "least_change_taken_as_resolved": "0.95 eV"}}}, "known_limit": "Our DFT code often warns that a k-mesh, which is shifted off Γ, lacks the crystal's symmetry. For 107 bulk crystals with that warning, the HSE06 gaps were within 0.1 eV of VASP's. Its effect on the slabs is untested.", "warnings": ["Nothing tests how far the two crystals would react in time, or whether this interface could be grown. Other faces, endings or oxygen contents can give very different values."], "caution": "Some of these results are doubtful; see the notes after them.", "substrate": {"formula": "SiO2", "space_group": "I-42d", "lattice_lengths_A": [4.886, 4.886, 7.298], "face": "(001)", "cells_in_the_ending": 1, "outer_planes_before_relaxing": "O, Si at 0.9 Å, O₂ at 1.8 Å, Si at 2.7 Å (the cut goes through a plane of O₂, and leaves it partly filled, with O)", "on_the_relaxed_bare_face": "each element's outermost atom lies at a depth of 0.0 Å for O and 1.1 Å for Si", "hse06_gap_eV": 7.83, "r2scan_rvv10_gap_without_spin_orbit_coupling_eV": 6.53, "spin_orbit_coupling_included": false, "bare_ionisation_energy_eV": 9.82, "bare_electron_affinity_eV": 1.99}, "film": {"formula": "SrS", "space_group": "Fm-3m", "lattice_lengths_A": [6.025, 6.025, 6.025], "face": "(100)", "cells_in_the_ending": 1, "outer_planes_before_relaxing": "SrS, SrS at 3.0 Å", "on_the_relaxed_bare_face": "each element's outermost atom lies at a depth of 0.0 Å for S and 0.1 Å for Sr", "note": "The lattice lengths are the unstrained crystal's, and the bare levels the strained film's.", "hse06_gap_eV": 3.42, "r2scan_rvv10_gap_without_spin_orbit_coupling_eV": 2.86, "spin_orbit_coupling_included": true, "bare_ionisation_energy_eV": 5.27, "bare_electron_affinity_eV": 1.86}, "fit": "5 cells of SrS(100) on 4 of SiO₂(001), with [031] along [100], in 95.5 Å² and 180 atoms; the film is strained by +2.6% and +2.6% in the plane and −0.7% along its normal", "values": {"valence_offset_eV": 3.07, "conduction_offset_eV": -1.34, "work_of_separation_J_per_m2": 0.5, "shortest_distance_across_A": 2.09, "interface_dipole_eV": -1.47, "alignment": "straddling (type I), with the lower conduction edge in SrS and the higher valence edge in SrS"}, "standard_errors": {}, "definitions": {"valence_offset_eV": "The film's valence edge less the substrate's.", "conduction_offset_eV": "The film's conduction edge less the substrate's.", "work_of_separation_J_per_m2": "The energy to part the interface into two relaxed slabs, with the film still strained.", "shortest_distance_across_A": "The shortest distance between an atom of the substrate and one of the film.", "interface_dipole_eV": "How far joining raises the film's levels against the substrate's, from where a common vacuum level puts them."}, "search": ["the learned potential PET-MAD, with D3's dispersion, relaxed 32 placings, and has a work of separation of 1.48 J/m² for this one, against its own bare slabs", "SiO₂ ends, before relaxing and in one cell of its face, in O, Si at 0.9 Å, O₂ at 1.8 Å, Si at 2.7 Å (the cut goes through a plane of O₂, and leaves it partly filled, with O)", "SrS ends, before relaxing and in one cell of its face, in SrS, SrS at 3.0 Å"], "other_endings": [], "bonding": "shortest distance across 2.09 Å (S–Si, the film's atom first); contacts within 1.17 times their covalent radii and 0.7 Å of both atoms' shortest: S–Si 2.1 per nm² at 2.09–2.10 Å, Sr–O 6.3 per nm² at 2.33–3.02 Å, Sr–Si 1.0 per nm² at 3.20 Å", "structure": {"cell_A": [[9.771, 0.0, 0.0], [0.0, 9.771, 0.0], [0.0, 0.0, 48.0]], "symbols": "O Si O O Si O O Si O O Si O O Si O O Si O O Si O O Si O O Si O O Si O O Si O O Si O O Si O O Si O O Si O O Si O O Si O O Si O O Si O O Si O O Si O O Si O O Si O O Si O O Si O O Si O O Si O O Si O O Si O O Si O O Si O O Si O O Si O O Si O O Si O O Si O O Si O O Si O O Si O O Si O Sr S Sr S Sr S Sr S Sr S Sr S Sr S Sr S Sr S Sr S Sr S Sr S Sr S Sr S Sr S Sr S Sr S Sr S Sr S Sr S Sr S Sr S Sr S Sr S Sr S Sr S Sr S Sr S Sr S Sr S", "substrate_atoms": 120, "positions_from_the_learned_potential_A": [[2.18, 3.16, 6.69], [2.69, 4.27, 7.57], [4.2, 4.53, 7.99], [1.79, 0.42, 8.43], [0.33, 0.2, 9.11], [4.63, 1.56, 9.73], [0.55, 4.0, 10.29], [0.06, 2.61, 10.92], [1.2, 1.95, 11.85], [3.63, 2.93, 11.79], [2.44, 2.44, 12.75], [1.92, 3.66, 13.67], [2.97, 1.22, 13.67], [2.44, 4.89, 14.58], [3.66, 4.36, 15.49], [1.22, 0.53, 15.49], [0.0, 0.0, 16.4], [4.36, 1.22, 17.32], [0.53, 3.66, 17.32], [0.0, 2.44, 18.23], [1.22, 2.04, 19.2], [3.71, 2.8, 19.26], [2.51, 2.18, 20.14], [2.41, 3.18, 21.43], [2.71, 0.7, 20.76], [2.45, 4.8, 21.59], [3.34, 5.28, 22.84], [0.8, 9.49, 22.45], [9.72, 8.6, 23.54], [0.61, 4.66, 24.29], [2.18, 8.05, 6.69], [2.69, 9.16, 7.57], [4.2, 9.41, 7.99], [1.79, 5.3, 8.43], [0.33, 5.08, 9.11], [4.63, 6.45, 9.73], [0.55, 8.88, 10.29], [0.06, 7.49, 10.92], [1.2, 6.84, 11.85], [3.63, 7.82, 11.79], [2.44, 7.33, 12.75], [1.92, 8.55, 13.67], [2.97, 6.11, 13.67], [2.44, 9.77, 14.58], [3.66, 9.24, 15.49], [1.22, 5.41, 15.49], [0.0, 4.89, 16.4], [4.36, 6.11, 17.32], [0.53, 8.55, 17.32], [0.0, 7.33, 18.23], [1.13, 6.92, 19.27], [3.6, 7.86, 19.04], [2.56, 7.06, 19.96], [2.51, 7.89, 21.36], [3.05, 5.55, 20.28], [2.33, 9.39, 21.89], [3.24, 9.72, 23.2], [0.9, 5.24, 21.74], [9.73, 5.41, 23.06], [9.55, 7.04, 23.21], [7.07, 3.16, 6.69], [7.57, 4.27, 7.57], [9.09, 4.53, 7.99], [6.67, 0.42, 8.43], [5.22, 0.2, 9.11], [9.51, 1.56, 9.73], [5.44, 4.0, 10.29], [4.94, 2.61, 10.92], [6.08, 1.95, 11.85], [8.51, 2.93, 11.79], [7.33, 2.44, 12.75], [6.8, 3.66, 13.67], [7.86, 1.22, 13.67], [7.33, 4.89, 14.58], [8.55, 4.36, 15.49], [6.11, 0.53, 15.49], [4.89, 0.0, 16.4], [9.24, 1.22, 17.32], [5.41, 3.66, 17.32], [4.89, 2.44, 18.23], [6.12, 1.87, 19.12], [8.56, 2.8, 19.26], [7.29, 2.31, 20.14], [6.75, 3.54, 21.03], [7.65, 1.11, 21.2], [7.18, 4.96, 21.66], [8.25, 4.76, 22.85], [5.8, 0.07, 22.85], [4.65, 9.17, 23.77], [5.16, 5.19, 24.67], [7.07, 8.05, 6.69], [7.57, 9.16, 7.57], [9.09, 9.41, 7.99], [6.67, 5.3, 8.43], [5.22, 5.08, 9.11], [9.51, 6.45, 9.73], [5.44, 8.88, 10.29], [4.94, 7.49, 10.92], [6.08, 6.84, 11.85], [8.51, 7.82, 11.79], [7.33, 7.33, 12.75], [6.8, 8.55, 13.67], [7.86, 6.11, 13.67], [7.33, 9.77, 14.58], [8.55, 9.24, 15.49], [6.11, 5.41, 15.49], [4.89, 4.89, 16.4], [9.24, 6.11, 17.32], [5.41, 8.55, 17.32], [4.89, 7.33, 18.23], [6.04, 6.9, 19.23], [8.5, 7.93, 19.03], [7.4, 7.29, 20.0], [7.14, 8.31, 21.21], [7.95, 5.88, 20.57], [7.23, 9.62, 22.13], [8.24, 9.33, 23.42], [5.85, 5.75, 22.13], [4.77, 5.89, 23.33], [4.6, 7.53, 23.71], [2.94, 4.42, 41.26], [5.87, 3.45, 41.31], [3.92, 7.36, 38.35], [2.94, 4.43, 38.34], [2.94, 4.43, 35.35], [3.91, 7.36, 35.35], [3.91, 7.36, 32.36], [2.94, 4.43, 32.36], [2.92, 4.32, 29.41], [3.89, 7.37, 29.31], [4.22, 6.87, 26.29], [2.85, 4.24, 26.62], [4.89, 0.51, 41.26], [7.82, 9.31, 41.31], [5.88, 3.45, 38.35], [4.89, 0.52, 38.34], [4.89, 0.52, 35.35], [5.87, 3.45, 35.35], [5.87, 3.45, 32.36], [4.89, 0.52, 32.36], [4.82, 0.52, 29.37], [5.87, 3.4, 29.34], [5.9, 3.64, 26.24], [4.82, 0.11, 25.76], [8.8, 2.47, 41.26], [1.96, 1.49, 41.31], [0.01, 5.4, 38.35], [8.8, 2.47, 38.34], [8.8, 2.47, 35.35], [0.0, 5.4, 35.35], [0.0, 5.4, 32.36], [8.8, 2.47, 32.36], [8.85, 2.46, 29.31], [0.04, 5.47, 29.44], [9.75, 5.38, 26.47], [8.63, 2.5, 26.37], [0.98, 8.33, 41.26], [3.92, 7.35, 41.31], [1.97, 1.5, 38.35], [0.98, 8.33, 38.34], [0.98, 8.33, 35.35], [1.96, 1.49, 35.35], [1.96, 1.49, 32.36], [0.98, 8.33, 32.36], [0.99, 8.39, 29.42], [1.97, 1.41, 29.46], [1.41, 2.44, 24.9], [0.77, 8.8, 25.48], [6.85, 6.38, 41.26], [0.01, 5.4, 41.31], [7.83, 9.31, 38.35], [6.85, 6.38, 38.34], [6.84, 6.38, 35.35], [7.82, 9.31, 35.35], [7.82, 9.31, 32.36], [6.84, 6.38, 32.36], [6.88, 6.4, 29.41], [7.81, 9.36, 29.34], [7.76, 9.42, 26.26], [7.11, 6.56, 26.61]], "relaxed_positions_A": [[2.18, 3.16, 6.69], [2.69, 4.27, 7.57], [4.2, 4.53, 7.99], [1.79, 0.42, 8.43], [0.33, 0.2, 9.11], [4.63, 1.56, 9.73], [0.55, 4.0, 10.29], [0.06, 2.61, 10.92], [1.2, 1.95, 11.85], [3.63, 2.93, 11.79], [2.44, 2.44, 12.75], [1.92, 3.66, 13.67], [2.97, 1.22, 13.67], [2.44, 4.89, 14.58], [3.66, 4.36, 15.49], [1.22, 0.53, 15.49], [0.0, 0.0, 16.4], [4.36, 1.22, 17.32], [0.53, 3.66, 17.32], [0.0, 2.44, 18.23], [1.22, 2.03, 19.19], [3.7, 2.79, 19.25], [2.5, 2.17, 20.14], [2.41, 3.18, 21.41], [2.7, 0.69, 20.75], [2.45, 4.8, 21.61], [3.37, 5.27, 22.84], [0.77, 9.45, 22.4], [9.69, 8.61, 23.54], [0.61, 4.68, 24.34], [2.18, 8.05, 6.69], [2.69, 9.16, 7.57], [4.2, 9.41, 7.99], [1.79, 5.3, 8.43], [0.33, 5.08, 9.11], [4.63, 6.45, 9.73], [0.55, 8.88, 10.29], [0.06, 7.49, 10.92], [1.2, 6.84, 11.85], [3.63, 7.82, 11.79], [2.44, 7.33, 12.75], [1.92, 8.55, 13.67], [2.97, 6.11, 13.67], [2.44, 9.77, 14.58], [3.66, 9.24, 15.49], [1.22, 5.41, 15.49], [0.0, 4.89, 16.4], [4.36, 6.11, 17.32], [0.53, 8.55, 17.32], [0.0, 7.33, 18.23], [1.14, 6.92, 19.26], [3.59, 7.85, 19.03], [2.57, 7.05, 19.97], [2.53, 7.89, 21.35], [3.04, 5.54, 20.28], [2.31, 9.39, 21.89], [3.21, 9.72, 23.19], [0.92, 5.25, 21.78], [9.74, 5.41, 23.1], [9.51, 7.04, 23.22], [7.07, 3.16, 6.69], [7.57, 4.27, 7.57], [9.09, 4.53, 7.99], [6.67, 0.42, 8.43], [5.22, 0.2, 9.11], [9.51, 1.56, 9.73], [5.44, 4.0, 10.29], [4.94, 2.61, 10.92], [6.08, 1.95, 11.85], [8.51, 2.93, 11.79], [7.33, 2.44, 12.75], [6.8, 3.66, 13.67], [7.86, 1.22, 13.67], [7.33, 4.89, 14.58], [8.55, 4.36, 15.49], [6.11, 0.53, 15.49], [4.89, 0.0, 16.4], [9.24, 1.22, 17.32], [5.41, 3.66, 17.32], [4.89, 2.44, 18.23], [6.13, 1.87, 19.11], [8.56, 2.81, 19.25], [7.29, 2.32, 20.13], [6.76, 3.55, 21.02], [7.65, 1.11, 21.17], [7.2, 4.96, 21.67], [8.27, 4.74, 22.84], [5.76, 0.07, 22.76], [4.65, 9.19, 23.75], [5.18, 5.23, 24.7], [7.07, 8.05, 6.69], [7.57, 9.16, 7.57], [9.09, 9.41, 7.99], [6.67, 5.3, 8.43], [5.22, 5.08, 9.11], [9.51, 6.45, 9.73], [5.44, 8.88, 10.29], [4.94, 7.49, 10.92], [6.08, 6.84, 11.85], [8.51, 7.82, 11.79], [7.33, 7.33, 12.75], [6.8, 8.55, 13.67], [7.86, 6.11, 13.67], [7.33, 9.77, 14.58], [8.55, 9.24, 15.49], [6.11, 5.41, 15.49], [4.89, 4.89, 16.4], [9.24, 6.11, 17.32], [5.41, 8.55, 17.32], [4.89, 7.33, 18.23], [6.05, 6.89, 19.22], [8.49, 7.92, 19.01], [7.4, 7.27, 20.0], [7.12, 8.31, 21.19], [7.95, 5.87, 20.56], [7.21, 9.62, 22.11], [8.21, 9.34, 23.38], [5.87, 5.75, 22.15], [4.79, 5.91, 23.35], [4.6, 7.55, 23.68], [2.95, 4.47, 41.33], [5.88, 3.5, 41.38], [3.93, 7.41, 38.42], [2.95, 4.48, 38.41], [2.94, 4.48, 35.42], [3.92, 7.41, 35.42], [3.92, 7.41, 32.43], [2.94, 4.48, 32.43], [2.93, 4.38, 29.48], [3.9, 7.44, 29.34], [4.24, 6.93, 26.32], [2.87, 4.35, 26.67], [4.9, 0.56, 41.33], [7.83, 9.36, 41.38], [5.88, 3.5, 38.42], [4.9, 0.57, 38.41], [4.9, 0.57, 35.42], [5.88, 3.5, 35.42], [5.88, 3.5, 32.43], [4.9, 0.57, 32.43], [4.83, 0.58, 29.47], [5.87, 3.46, 29.39], [5.92, 3.74, 26.33], [4.85, 0.14, 25.71], [8.81, 2.52, 41.33], [1.97, 1.54, 41.38], [0.02, 5.45, 38.42], [8.81, 2.52, 38.41], [8.81, 2.52, 35.42], [0.01, 5.45, 35.42], [0.01, 5.45, 32.43], [8.81, 2.52, 32.43], [8.85, 2.51, 29.4], [0.05, 5.52, 29.49], [9.78, 5.44, 26.53], [8.63, 2.56, 26.45], [0.99, 8.38, 41.33], [3.92, 7.4, 41.38], [1.98, 1.55, 38.42], [0.99, 8.38, 38.41], [0.99, 8.38, 35.42], [1.97, 1.54, 35.42], [1.97, 1.54, 32.43], [0.99, 8.38, 32.43], [1.01, 8.43, 29.52], [1.97, 1.46, 29.5], [1.42, 2.46, 25.07], [0.76, 8.86, 25.44], [6.86, 6.43, 41.33], [0.02, 5.45, 41.38], [7.84, 9.36, 38.42], [6.86, 6.43, 38.41], [6.85, 6.43, 35.42], [7.83, 9.36, 35.42], [7.83, 9.36, 32.43], [6.85, 6.43, 32.43], [6.89, 6.45, 29.49], [7.82, 9.41, 29.39], [7.78, 9.46, 26.37], [7.13, 6.61, 26.66]], "largest_force_eV_per_A": 0.078}, "notes_on_the_results": {"warnings": ["SiO₂'s bare levels, and so the dipole, are those of its partly filled plane, and may be far from a real surface's. So may the line-up, where the crystals hardly bond.", "The joined cell has rearranged, moving an atom of O in SiO₂ by 2.2 Å and an atom of Sr in SrS by 1.7 Å, and another search could end elsewhere.", "Alone, the slab of SiO₂ has rearranged, moving an atom of O by 2.5 Å. Its bare levels are that slab's, and the work is measured against it.", "The method joins the film to the table's slab again only where under 0.5 J/m² of work is left, so this joined cell is the search's own, and may not be the lowest. A lower one would have a higher work, and could have another line-up and dipole.", "The comparison with measurements had each search's own bare slabs and joined cell, so it doesn't test a work that is found this way."]}, "run_times": ["structure search with the learned potential PET-MAD and D3 (180 atoms): 707 s on 16 vCPUs (AMD EPYC).", "r²SCAN+rVV10 potentials and edges of a bulk crystal in our DFT code, 2 runs (2 to 6 atoms): 4 to 6 s each on 16 vCPUs (AMD EPYC).", "HSE06 band edges of a bulk crystal in our DFT code, 2 runs (2 to 6 atoms): 4 to 8 s each on 16 vCPUs (AMD EPYC).", "r²SCAN+rVV10 relaxation of a slab in our DFT code, 3 runs (60 to 180 atoms): 42 to 410 s each on 16 vCPUs (AMD EPYC, Intel Xeon).", "r²SCAN+rVV10 single point of a slab in our DFT code, 3 runs (60 to 180 atoms): 40 to 161 s each on 16 vCPUs (Intel Xeon).", "r²SCAN+rVV10 single point of the table's slab in our DFT code (120 atoms): 38 s on 16 vCPUs (Intel Xeon).", "HSE06 band edges of SiO₂, at listed points and over the zone, in our DFT code (6 atoms): 9 s on 16 vCPUs (AMD EPYC).", "HSE06 band edges of SrS, at listed points and over the zone, in our DFT code (2 atoms): 5 s on 16 vCPUs (AMD EPYC)."]}